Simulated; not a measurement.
{"formula": "RaGdCuS3", "space_group": "Cmcm", "property": "altermagnetism and spin splitting", "method": {"name": "r²SCAN", "program": "dft", "known_error": "Its classing of a given order agreed with a second analysis for all 137 antiferromagnets in our tests, so it is as sure as the calculated order and structure."}, "notes": ["The values leave out spin–orbit coupling.", "The remaining notes are on the crystal's structure and ground state.", "Rough estimates, from structures that learned potentials relaxed, put some other structures of this formula higher, and DFT didn't calculate them.", "Nearly all the compounds of Ra from which the hull is built are copies of like elements' compounds, so a missing competing phase is likelier than usual.", "The gap in r²SCAN is typically 20 to 30% too narrow, by our tests.", "r²SCAN can choose the wrong magnetic order, or give one to a crystal that really has none."], "values": {"is_altermagnet": false, "largest_spin_moment_within_a_sphere_μB": 6.95, "best_other_order_less_best_altermagnet_meV_per_magnetic_atom": -0.5}, "structure": {"cell": {"a": 4.072, "b": 13.861, "c": 10.363}, "sites": [["Ra", "4c", 0, 0.2576, 0.25], ["Gd", "4a", 0, 0, 0], ["Cu", "4c", 0, 0.5339, 0.25], ["S", "4c", 0, 0.9389, 0.25], ["S", "8f", 0, 0.3709, 0.5643]], "relaxed_in": "r²SCAN", "starting_structure": "a guess, made by putting other elements into another crystal's structure, with its cell estimated from like compounds, by learned potentials and a fit to DFT's volumes"}, "ground_state": {"method": "r²SCAN", "program": "dft", "energy_above_hull_meV_per_atom": 0, "magnetic_order": "antiferromagnetic"}, "notes_on_the_results": {"notes": ["In the calculated order, spins are opposed in all of the Gd–Gd pairs at 4.07 Å and in all at 5.18 Å. The real crystal's pattern can be another.", "It isn't an altermagnet, since a translation takes one spin's atoms to the other's, which makes the two spins' bands the same at every k-point. Of the orders that were searched, the best altermagnet lies 0.5 meV per Gd higher. That compares the best order of each sort on the structure and k-points of the search's rougher runs, and so leaves out what each gains by relaxing."]}}